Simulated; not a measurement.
{"subject": "Diffusion of O as an interstitial along the coincidence interface of Al-terminated θ-CuAl2(001) with N-terminated WC-type TaN(0001)", "series": ["Interstitials diffusing along the coincidence interface of Al-terminated θ-CuAl2(001) with N-terminated WC-type TaN(0001), in which the moving element changes", "Diffusion of O as an interstitial along interfaces of CuAl2 (θ phase), in which the liner or cap changes"], "method": "Plane-wave PAW r²SCAN, at a cutoff of 540 eV, with no spin–orbit coupling, zero-point energy, tunnelling or entropy. The periodic cell has 210 sites and one defect, 8.5 Å from its images. Its size is fixed, as are the atoms at its second interface, 13.8 Å away through the CuAl2 and 9.8 Å on the other side. The perfect crystal's cell has 96 sites, and meshes that are about as dense. A learned potential proposed the defect's forms and the hops between them, some of several atoms at once, from 4.5 Å into the CuAl2, where heights are negative, to 1.0 Å beyond the interface. The guest wasn't tried on the sites of the TaN or inside that, where it may lie lower. An optimiser of ours then relaxed on r²SCAN's forces the forms that might be lowest, and the forms and saddles of the lowest routes, aiming at 0.03 eV/Å, on 4 k-points and with a Gaussian smearing of 0.25 eV. Those runs had no spin. For some lesser hop it found only a path that stays under the route's top, and no saddle. Hops in which atoms pass from site to site in a ring round the cell, or that take an antisite about half its width from the rest of the defect, were left out. Each relaxed hop was traced from end to end, in steps that move no atom by more than about 1 Å, so a short one may have no points but its ends and its top. No frequencies were calculated. Each energy is a single point on 24 k-points, with a search for lower electronic states, extrapolated from a smearing of 0.15 eV. There the program solves a few k-points and interpolates to the rest, and the search's trials take a coarser mesh. The other methods are such single points on r²SCAN's deciding structures, on 24 k-points, scaled to their own volume of CuAl2: PBEsol (510 eV, lengths × 1.0011) and RPBE (510 eV, lengths × 1.0199). Lengths, charges and moments are r²SCAN's. A route is a chain of hops that carries O on without end, at least partly along the named direction, and its migration barrier is its highest point over that defect's lowest form. Each migration barrier counts from the lowest state in its own cell, so where the interface binds the mover it can have a higher one than the crystal and still carry more.", "known_errors": "In random cases without a gap, a second search, twice as hard and on another potential, changed the easiest direction's value by 0.03 eV on average (2% of the mean value), and by over 0.1 eV in 4 of 32, and the other direction's by 0.02 eV on average (1% of the mean value), and by over 0.1 eV in 3 of 32. In tests, mostly of metals' grain boundaries, a new search in a cell of about twice the area changed the easiest direction's value by 0.15 eV on average (8% of the mean value), and by over 0.1 eV in 7 of 12, and the other direction's by 0.13 eV on average (6% of the mean value), and by over 0.1 eV in 3 of 11. One ordered boundary or interface at 0 K isn't a real one, which is more disordered and has many routes.", "lab_check": "This sort missed its lab check, of activation energies along wires' interfaces. Differences between liners or caps were off by 0.39 eV, or 128% of their measured size. Real liners and caps are often amorphous, and ours are crystals.", "clean_interface": {"method": "r²SCAN", "surface_cells_of_wire_and_partner": [3, 15], "angle_between_their_shortest_lattice_vectors_deg": 15.0, "wire_strain_percent": 0, "partner_principal_strains_percent": [0.1, -3.7], "wire_thickness_A": 13.8, "partner_thickness_A": 9.8, "wire_atoms_in_a_full_layer": 18, "wire_atoms_added_at_the_interface": 15, "wires_outer_layers": [{"atoms": 14, "spacing_from_the_partners_first_layer_A": 1.09}], "pairs_across_the_interface": {"Al-N": {"shortest_A": 1.87, "within_2.3_A": {"pairs_per_nm2": 38.9, "mean_A": 1.99}}, "Al-Ta": {"shortest_A": 2.94, "within_3.49_A": {"pairs_per_nm2": 38.9, "mean_A": 3.05}}, "Cu-N": {"shortest_A": 3.08}}, "work_of_parting_one_layer_within_the_wire_J_m2": 2.54, "found_by": "learned potentials' searches over translations and the number of the wire's formula units, with the lowest forms relaxed in r²SCAN. The orientation and termination were chosen, and the interface was kept sharp.", "antisites": "The clean interface already has Cu on or near sites of the crystal's Al (2.6 to 3.2 Å from the plane) and Al on a site of the crystal's Cu (3.6 Å from the plane). Sites here are named by their atoms in the clean cell. So a guest or vacancy in such an atom's place is really on the other sublattice, and its binding includes that antisite's removal, while the other element in its place restores the crystal's order."}, "in_the_perfect_crystal": [{"defect": "O as an interstitial", "searched": {"PET-MAD": {"starts": 27, "forms": 2, "paths": 23}, "r²SCAN": {"forms": 1, "paths": 1}}, "forms": [{"form": "A", "O": {"neighbours_A": {"Al": [1.92, 1.92, 1.92, 1.92]}, "next_atom_beyond_those_A": 3.07, "Voronoi_volume_A3": 10.5}, "over_the_lowest_form_eV": {"r²SCAN": 0.0}}], "main_hops": [{"hop": 1, "between_forms": ["A", "A"], "atoms_that_move_A": [["O", 2.4]], "O_at_the_top": {"neighbours_A": {"Al": [1.76, 1.76, 1.98]}, "next_atom_beyond_those_A": 2.66, "Voronoi_volume_A3": 10.8, "Bader_charge_e": -1.82}, "top_over_its_two_ends_eV": {"r²SCAN": [1.36, 1.36]}, "top_over_the_lowest_form_eV": {"r²SCAN": 1.36}}], "lowest_route_in_any_direction": {"hops_in_a_repeat": 2, "repeat_A": 4.8, "highest_hop": 1, "migration_barrier_eV": {"r²SCAN": 1.36, "PBEsol": 1.18, "RPBE": 1.07}}}], "at_the_interface": [{"defect": "O as an interstitial", "searched": {"PET-MAD": {"starts": 224, "forms": 87, "paths": 382}, "r²SCAN": {"forms": 14, "paths": 8, "further_tops_looked_at": 13}}, "forms": [{"form": "A", "O": {"height_A": -1.53, "neighbours_A": {"Al": [1.86, 1.87, 1.91, 1.93]}, "next_atom_beyond_those_A": 2.6, "Voronoi_volume_A3": 10.3}, "over_the_lowest_form_eV": {"r²SCAN": 0.0}}, {"form": "B", "O": {"height_A": -1.51, "neighbours_A": {"Al": [1.85, 1.86, 1.91, 1.94]}, "next_atom_beyond_those_A": 2.59, "Voronoi_volume_A3": 10.4}, "over_the_lowest_form_eV": {"r²SCAN": 0.06}}, {"form": "C", "O": {"height_A": -1.52, "neighbours_A": {"Al": [1.86, 1.86, 1.91, 1.93]}, "next_atom_beyond_those_A": 2.6, "Voronoi_volume_A3": 10.3}, "antisites": ["Al on Cu", "Cu on Al"], "atoms_between_sites": ["O"], "host_atoms_well_off_their_sites": 2, "over_the_lowest_form_eV": {"r²SCAN": 0.08}}, {"form": "D", "O": {"height_A": -1.44, "neighbours_A": {"Al": [1.79, 1.85, 1.89, 1.92]}, "next_atom_beyond_those_A": 2.55, "Voronoi_volume_A3": 9.8}, "over_the_lowest_form_eV": {"r²SCAN": 0.2}}, {"form": "E", "O": {"height_A": -1.5, "neighbours_A": {"Al": [1.78, 1.86, 1.89, 1.93]}, "next_atom_beyond_those_A": 2.6, "Voronoi_volume_A3": 10.1}, "atoms_between_sites": ["Al", "Cu", "O"], "host_atoms_well_off_their_sites": 2, "over_the_lowest_form_eV": {"r²SCAN": 0.32}}, {"form": "F", "O": {"height_A": -1.4, "neighbours_A": {"Al": [1.76, 1.86, 1.89, 1.89]}, "next_atom_beyond_those_A": 2.53, "Voronoi_volume_A3": 9.9}, "over_the_lowest_form_eV": {"r²SCAN": 0.52}}, {"form": "G", "O": {"height_A": -1.49, "neighbours_A": {"Al": [1.71, 1.78, 1.81]}, "next_atom_beyond_those_A": 2.57, "Voronoi_volume_A3": 12.8}, "over_the_lowest_form_eV": {"r²SCAN": 0.59}}, {"form": "H", "O": {"height_A": -1.63, "neighbours_A": {"Al": [1.78, 1.85, 1.91], "Cu": [2.2]}, "next_atom_beyond_those_A": 2.59, "Voronoi_volume_A3": 11.2}, "over_the_lowest_form_eV": {"r²SCAN": 0.86}}], "main_hops": [{"hop": 1, "between_forms": ["B", "E"], "atoms_that_move_A": [["O", 2.91]], "O_at_the_top": {"height_A": -1.85, "neighbours_A": {"Al": [1.72, 1.76]}, "next_atom_beyond_those_A": 2.29, "Voronoi_volume_A3": 11.8}, "top_over_its_two_ends_eV": {"r²SCAN": [1.69, 1.43]}, "top_over_the_lowest_form_eV": {"r²SCAN": 1.75}}, {"hop": 2, "between_forms": ["F", "D"], "atoms_that_move_A": [["O", 2.88]], "O_at_the_top": {"height_A": -1.83, "neighbours_A": {"Al": [1.69, 1.72]}, "next_atom_beyond_those_A": 2.17, "Voronoi_volume_A3": 11.0}, "top_over_its_two_ends_eV": {"r²SCAN": [1.74, 2.07]}, "top_over_the_lowest_form_eV": {"r²SCAN": 2.26}}, {"hop": 3, "between_forms": ["E", "D"], "atoms_that_move_A": [["O", 2.74], ["Cu", 0.9]], "O_at_the_top": {"height_A": -2.05, "neighbours_A": {"Al": [1.74, 1.82, 1.91]}, "next_atom_beyond_those_A": 2.51, "Voronoi_volume_A3": 11.1}, "top_over_its_two_ends_eV": {"r²SCAN": [1.96, 2.09]}, "top_over_the_lowest_form_eV": {"r²SCAN": 2.28}}, {"hop": 4, "between_forms": ["H", "G"], "atoms_that_move_A": [["O", 3.34]], "O_at_the_top": {"height_A": -1.75, "neighbours_A": {"Al": [1.82, 1.83], "Cu": [2.04]}, "next_atom_beyond_those_A": 2.57, "Voronoi_volume_A3": 12.1}, "top_over_its_two_ends_eV": {"r²SCAN": [1.44, 1.7]}, "top_over_the_lowest_form_eV": {"r²SCAN": 2.3}}], "lowest_route_along_[010]": {"hops_in_a_repeat": 9, "repeat_A": {"[010]": 12.0, "[-100]": 6.0}, "highest_hop": 4, "migration_barrier_eV": {"r²SCAN": 2.3, "PBEsol": 2.1, "RPBE": 1.92}}, "lowest_route_along_[-100]": {"hops_in_a_repeat": 9, "repeat_A": {"[010]": 12.0, "[-100]": 6.0}, "highest_hop": 4, "migration_barrier_eV": {"r²SCAN": 2.3, "PBEsol": 2.1, "RPBE": 1.92}}}], "result": {"in the perfect crystal": {"migration_barrier_eV": {"r²SCAN": 1.36, "PBEsol": 1.18, "RPBE": 1.07}}, "along [010]": {"migration_barrier_eV": {"r²SCAN": 2.3, "PBEsol": 2.1, "RPBE": 1.92}}, "along [-100]": {"migration_barrier_eV": {"r²SCAN": 2.3, "PBEsol": 2.1, "RPBE": 1.92}}, "segregation_energy_eV_negative_if_bound": {"r²SCAN": -0.85, "PBEsol": -0.83, "RPBE": -0.77}, "easiest_top_over_the_lowest_state_in_the_perfect_crystal_eV": {"r²SCAN": 1.45, "PBEsol": 1.27, "RPBE": 1.16}, "easiest_direction_less_the_perfect_crystal_eV": {"r²SCAN": 0.94, "PBEsol": 0.92, "RPBE": 0.85}, "agreement": "The methods agree on the sign. In r²SCAN, PBEsol and RPBE the migration barrier is higher along the interface. They span 0.09 eV, or 10% of the largest.", "with_the_segregation_energy_counted": {"about": "That difference plus the segregation energy is the change in the activation energy of the flux that this defect carries, while it's dilute and in equilibrium with the perfect crystal. A strongly bound one soon fills its sites, and then gains less. Another defect may carry more.", "easiest_direction_less_the_perfect_crystal_eV": {"r²SCAN": 0.09, "PBEsol": 0.09, "RPBE": 0.08}, "agreement": "The methods agree on the sign. In r²SCAN, PBEsol and RPBE that flux has a higher activation energy along the interface. They span 0.01 eV, or 11% of the largest."}, "log10_rates": {"about": "The common logarithm of (kT/h) exp(−E/kT), per second, with that migration barrier as E. The prefactor is assumed, and entropies and correlation are left out, so it may be off by a few powers of ten. It's for a defect that is already there.", "at_100_C": {"easiest direction": {"r²SCAN": -18.2, "PBEsol": -15.5, "RPBE": -13.0, "spread": 5.2}, "perfect crystal": {"r²SCAN": -5.5, "PBEsol": -3.0, "RPBE": -1.6, "spread": 3.9}}, "at_400_C": {"easiest direction": {"r²SCAN": -4.1, "PBEsol": -2.6, "RPBE": -1.2, "spread": 2.9}, "perfect crystal": {"r²SCAN": 3.0, "PBEsol": 4.3, "RPBE": 5.1, "spread": 2.1}}}}, "structures": {"of": "O as an interstitial, at the interface, relaxed in r²SCAN", "cell_A": [[6.0007, 6.0007, 0.0], [-12.0015, 6.0007, 0.0], [1.5852, -1.3009, 23.6396]], "interface_at_z_A": 11.82, "symbols": "Cu Cu Cu Cu Cu Cu Al Al Al Al Al Al Al Al Al Al Al Al Ta Ta Ta Ta Ta Ta Ta Ta Ta Ta Ta Ta Ta Ta Ta N N N N N N N N N N N N N N N Cu Cu Cu Cu Cu Cu Al Al Al Al Al Al Al Al Al Al Al Al Cu Cu Cu Cu Cu Cu Al Al Al Al Al Al Al Al Al Al Al Al Cu Cu Cu Cu Cu Cu Al Al Al Al Al Al Al Al Al Al Al Al Cu Cu Cu Cu Cu Cu Al Al Al Al Al Al Al Al Al Al Al Al N N N N N N N N N N N N N N N Ta Ta Ta Ta Ta Ta Ta Ta Ta Ta Ta Ta Ta Ta Ta N N N N N N N N N N N N N N N Ta Ta Ta Ta Ta Ta Ta Ta Ta Ta Ta Ta Ta Ta Ta N N N N N N N N N N N N N N N Al Al Al Al Cu Cu Al Al Cu Al Al Cu Al Al Cu O", "lowest_form_A": [[-4.39, 6.07, 22.14], [-5.01, 10.53, 0.31], [-2.65, 1.96, 0.21], [1.98, 3.51, 0.37], [-4.35, 3.86, 0.34], [-2.26, 4.6, 22.76], [-5.24, 8.85, 21.99], [-6.49, 4.3, 21.97], [0.87, 7.96, 22.42], [-8.79, 6.51, 22.09], [2.43, 3.26, 22.12], [0.14, -0.3, 22.0], [-7.89, 7.92, 0.05], [3.18, 6.41, 22.01], [-6.1, 5.56, 0.12], [0.24, 5.35, 22.81], [-0.71, 2.57, 22.01], [-2.41, 8.03, 22.04], [0.44, 1.29, 19.58], [-4.74, 10.48, 19.59], [-2.38, 2.1, 19.61], [4.44, 5.27, 19.61], [-6.81, 8.51, 19.63], [-5.17, 2.9, 19.63], [1.62, 6.07, 19.62], [2.41, 3.3, 19.55], [-8.79, 6.5, 19.52], [-8.01, 3.7, 19.61], [-1.15, 6.88, 19.66], [-0.36, 4.11, 19.62], [-3.97, 7.67, 19.57], [-3.17, 4.88, 19.68], [-6.0, 5.74, 19.59], [-1.16, 0.89, 21.03], [5.71, 4.12, 21.02], [-3.94, 1.64, 20.99], [2.83, 4.85, 21.01], [3.54, 2.09, 20.93], [-0.75, 8.52, 21.18], [0.04, 5.7, 20.96], [0.85, 2.9, 20.97], [1.65, 0.09, 20.95], [-3.58, 9.21, 20.99], [-2.76, 6.54, 20.97], [-1.92, 3.66, 20.97], [-5.59, 7.36, 20.91], [-4.88, 4.52, 20.93], [-7.64, 5.35, 20.95], [-8.52, 5.19, 0.7], [-5.39, 7.99, 0.73], [4.34, 4.4, 0.7], [-0.27, 2.59, 0.24], [-1.97, 4.69, 0.66], [0.59, 7.7, 0.6], [-7.16, 6.76, 2.3], [-3.27, 8.95, 1.65], [-3.91, 6.05, 1.69], [-5.98, 9.9, 2.43], [-1.08, 0.72, 1.8], [-8.9, 8.77, 2.41], [-10.38, 6.83, 1.02], [0.16, 4.28, 2.11], [-1.29, 6.96, 2.03], [-3.08, 2.76, 2.32], [2.3, 5.92, 1.41], [-5.96, 3.8, 2.21], [-5.08, 7.72, 3.17], [-8.1, 4.64, 3.11], [0.81, 1.94, 3.04], [3.92, 4.87, 3.23], [0.86, 7.61, 3.13], [-2.12, 4.88, 3.11], [-4.14, 9.82, 4.38], [-6.09, 5.69, 4.49], [-1.18, 8.69, 4.45], [-9.24, 6.74, 4.24], [1.81, 3.87, 4.57], [5.91, 5.8, 4.44], [-7.28, 8.69, 4.56], [2.91, 6.8, 4.4], [-4.24, 3.84, 4.43], [-0.1, 5.73, 4.52], [-1.16, 2.77, 4.36], [-3.08, 6.84, 4.38], [-8.18, 4.82, 5.51], [-5.14, 7.8, 5.54], [3.89, 4.81, 5.75], [0.84, 1.79, 5.59], [-2.15, 4.8, 5.51], [0.85, 7.75, 5.64], [-7.2, 6.86, 6.78], [-3.14, 8.8, 6.72], [-4.2, 5.72, 6.66], [-6.13, 9.78, 6.8], [-1.19, 0.9, 6.78], [2.81, 2.73, 6.9], [-10.19, 5.83, 6.68], [-0.14, 3.72, 6.82], [-1.24, 6.79, 6.79], [-3.1, 2.8, 6.56], [1.82, 5.66, 6.77], [-6.2, 3.83, 6.74], [-5.05, 7.79, 7.96], [-8.25, 4.79, 7.95], [1.61, 5.74, 9.26], [-0.92, 6.61, 9.31], [-6.71, 3.24, 9.19], [-4.36, 4.03, 8.62], [-4.83, 10.6, 8.94], [-6.14, 5.76, 9.08], [-5.17, 8.91, 11.16], [5.99, 5.75, 11.2], [0.5, 1.49, 8.9], [3.96, 4.95, 8.53], [-8.85, 6.84, 9.04], [4.01, 3.72, 11.2], [0.96, 7.75, 8.2], [-0.84, 2.54, 11.3], [3.18, 6.53, 11.21], [-3.37, 6.45, 9.11], [-1.18, 0.91, 12.33], [-6.36, 10.09, 12.3], [2.02, 7.62, 12.39], [2.83, 4.87, 12.36], [-8.37, 8.09, 12.34], [-0.74, 8.46, 12.34], [0.04, 5.67, 12.39], [0.83, 2.87, 12.37], [-10.38, 6.09, 12.32], [-3.57, 9.29, 12.32], [-2.75, 6.47, 12.36], [-1.92, 3.71, 12.41], [-5.56, 7.32, 12.29], [-4.83, 4.54, 12.42], [-7.6, 5.28, 12.3], [0.42, 1.29, 13.81], [-4.78, 10.49, 13.78], [-2.39, 2.1, 13.77], [4.42, 5.3, 13.79], [-6.77, 8.5, 13.79], [-5.15, 2.88, 13.78], [1.63, 6.08, 13.82], [2.43, 3.28, 13.81], [-8.78, 6.49, 13.79], [-1.98, 9.68, 13.79], [-1.16, 6.88, 13.83], [-0.37, 4.09, 13.84], [-3.97, 7.7, 13.8], [-3.17, 4.87, 13.79], [-5.99, 5.7, 13.81], [-1.18, 0.9, 15.24], [5.63, 4.09, 15.23], [-3.98, 1.69, 15.24], [2.83, 4.89, 15.25], [3.63, 2.09, 15.23], [-0.77, 8.49, 15.24], [0.02, 5.7, 15.27], [0.82, 2.89, 15.25], [1.62, 0.09, 15.23], [-3.57, 9.29, 15.23], [-2.78, 6.49, 15.25], [-1.98, 3.69, 15.25], [-5.57, 7.3, 15.23], [-4.78, 4.49, 15.24], [-7.58, 5.29, 15.23], [0.42, 1.29, 16.69], [-4.77, 10.49, 16.68], [-2.38, 2.09, 16.7], [4.43, 5.29, 16.7], [-6.77, 8.49, 16.69], [-5.17, 2.89, 16.71], [1.63, 6.09, 16.71], [2.43, 3.29, 16.69], [-8.77, 6.49, 16.67], [-7.97, 3.68, 16.7], [-1.17, 6.89, 16.72], [-0.38, 4.09, 16.72], [-3.97, 7.68, 16.69], [-3.17, 4.89, 16.72], [-5.97, 5.69, 16.7], [-1.18, 0.89, 18.12], [5.63, 4.09, 18.13], [-3.98, 1.7, 18.15], [2.84, 4.9, 18.12], [3.62, 2.1, 18.1], [-0.77, 8.5, 18.15], [0.02, 5.7, 18.15], [0.82, 2.89, 18.11], [1.62, 0.09, 18.1], [-3.57, 9.29, 18.12], [-2.77, 6.48, 18.15], [-1.98, 3.7, 18.15], [-5.59, 7.31, 18.11], [-4.78, 4.5, 18.15], [-7.58, 5.29, 18.11], [-2.24, 7.97, 11.23], [-7.19, 6.93, 11.24], [-9.18, 4.88, 11.19], [-6.31, 4.1, 11.34], [2.32, 3.2, 9.3], [-2.11, 4.72, 7.97], [-1.52, 5.2, 11.26], [0.52, 7.22, 11.24], [-7.0, 8.59, 9.14], [-4.39, 6.02, 11.38], [1.23, 4.46, 11.28], [-0.26, 3.93, 9.33], [-2.31, 2.31, 9.0], [2.01, 1.71, 11.29], [-3.16, 8.89, 9.25], [-1.6, -0.65, 10.29]], "top_of_the_easiest_route_A": [[-4.39, 6.07, 22.14], [-5.01, 10.53, 0.31], [-2.65, 1.96, 0.21], [1.98, 3.51, 0.37], [-4.35, 3.86, 0.34], [-2.26, 4.6, 22.76], [-5.24, 8.85, 21.99], [-6.49, 4.3, 21.97], [0.87, 7.96, 22.42], [-8.79, 6.51, 22.09], [2.43, 3.26, 22.12], [0.14, -0.3, 22.0], [-7.89, 7.92, 0.05], [3.18, 6.41, 22.01], [-6.1, 5.56, 0.12], [0.24, 5.35, 22.81], [-0.71, 2.57, 22.01], [-2.41, 8.03, 22.04], [0.44, 1.29, 19.58], [-4.74, 10.48, 19.59], [-2.38, 2.1, 19.61], [4.44, 5.27, 19.61], [-6.81, 8.51, 19.63], [-5.17, 2.9, 19.63], [1.62, 6.07, 19.62], [2.41, 3.3, 19.55], [-8.79, 6.5, 19.52], [-8.01, 3.7, 19.61], [-1.15, 6.88, 19.66], [-0.36, 4.11, 19.62], [-3.97, 7.67, 19.57], [-3.17, 4.88, 19.68], [-6.0, 5.74, 19.59], [-1.16, 0.89, 21.03], [5.71, 4.12, 21.02], [-3.94, 1.64, 20.99], [2.83, 4.85, 21.01], [3.54, 2.09, 20.93], [-0.75, 8.52, 21.18], [0.04, 5.7, 20.96], [0.85, 2.9, 20.97], [1.65, 0.09, 20.95], [-3.58, 9.21, 20.99], [-2.76, 6.54, 20.97], [-1.92, 3.66, 20.97], [-5.59, 7.36, 20.91], [-4.88, 4.52, 20.93], [-7.64, 5.35, 20.95], [-8.52, 5.18, 0.7], [-5.39, 8.0, 0.73], [4.34, 4.4, 0.69], [-0.27, 2.61, 0.24], [-1.97, 4.7, 0.66], [0.58, 7.7, 0.6], [-7.17, 6.76, 2.3], [-3.27, 8.95, 1.66], [-3.92, 6.06, 1.7], [-5.98, 9.92, 2.42], [-1.07, 0.71, 1.76], [-8.9, 8.76, 2.4], [-10.37, 6.83, 1.02], [0.15, 4.31, 2.12], [-1.3, 6.97, 2.04], [-3.09, 2.75, 2.32], [2.29, 5.93, 1.38], [-5.96, 3.82, 2.23], [-5.09, 7.74, 3.18], [-8.11, 4.65, 3.12], [0.8, 1.96, 3.01], [3.9, 4.89, 3.19], [0.84, 7.62, 3.14], [-2.13, 4.88, 3.1], [-4.16, 9.84, 4.4], [-6.09, 5.71, 4.49], [-1.19, 8.7, 4.46], [-9.26, 6.75, 4.23], [1.78, 3.9, 4.54], [5.89, 5.83, 4.41], [-7.29, 8.7, 4.54], [2.89, 6.81, 4.42], [-4.25, 3.84, 4.45], [-0.12, 5.75, 4.54], [-1.18, 2.78, 4.35], [-3.1, 6.85, 4.37], [-8.21, 4.84, 5.51], [-5.15, 7.84, 5.55], [3.86, 4.82, 5.66], [0.82, 1.81, 5.56], [-2.18, 4.82, 5.5], [0.84, 7.76, 5.64], [-7.22, 6.91, 6.76], [-3.15, 8.85, 6.79], [-4.22, 5.78, 6.66], [-6.19, 9.87, 6.76], [-1.19, 0.87, 6.76], [2.79, 2.81, 6.87], [-10.21, 5.89, 6.7], [-0.16, 3.73, 6.77], [-1.27, 6.87, 6.76], [-3.08, 2.8, 6.61], [1.89, 5.63, 6.88], [-6.22, 3.86, 6.74], [-5.14, 7.93, 7.97], [-8.26, 4.88, 7.94], [1.8, 5.92, 9.36], [-0.9, 6.56, 9.33], [-6.84, 3.22, 9.16], [-4.47, 4.13, 8.52], [-5.0, 10.69, 8.94], [-6.17, 5.84, 9.06], [-5.16, 8.92, 11.17], [5.98, 5.75, 11.21], [0.4, 1.53, 8.95], [4.17, 5.23, 8.89], [-8.89, 6.93, 9.02], [4.0, 3.71, 11.24], [0.9, 7.77, 8.17], [-0.76, 2.52, 11.33], [3.17, 6.55, 11.3], [-3.36, 6.7, 9.03], [-1.17, 0.89, 12.34], [-6.37, 10.1, 12.29], [2.01, 7.63, 12.41], [2.85, 4.87, 12.36], [-8.37, 8.09, 12.34], [-0.75, 8.45, 12.33], [0.08, 5.67, 12.44], [0.85, 2.88, 12.37], [-10.38, 6.08, 12.31], [-3.58, 9.29, 12.35], [-2.77, 6.45, 12.32], [-1.87, 3.69, 12.44], [-5.58, 7.33, 12.28], [-4.84, 4.55, 12.4], [-7.6, 5.28, 12.29], [0.43, 1.28, 13.82], [-4.77, 10.49, 13.79], [-2.38, 2.11, 13.78], [4.43, 5.29, 13.81], [-6.77, 8.5, 13.79], [-5.15, 2.89, 13.77], [1.65, 6.08, 13.85], [2.44, 3.28, 13.82], [-8.78, 6.48, 13.79], [-1.98, 9.68, 13.79], [-1.16, 6.86, 13.8], [-0.36, 4.1, 13.84], [-3.97, 7.69, 13.79], [-3.17, 4.87, 13.77], [-5.99, 5.7, 13.8], [-1.18, 0.9, 15.25], [5.63, 4.09, 15.23], [-3.98, 1.7, 15.25], [2.84, 4.89, 15.26], [3.63, 2.09, 15.23], [-0.77, 8.49, 15.24], [0.02, 5.7, 15.27], [0.83, 2.88, 15.26], [1.63, 0.08, 15.23], [-3.57, 9.29, 15.23], [-2.77, 6.48, 15.24], [-1.98, 3.69, 15.25], [-5.57, 7.3, 15.23], [-4.78, 4.49, 15.23], [-7.58, 5.28, 15.23], [0.42, 1.29, 16.69], [-4.77, 10.48, 16.69], [-2.37, 2.09, 16.71], [4.43, 5.29, 16.7], [-6.77, 8.49, 16.69], [-5.17, 2.89, 16.71], [1.63, 6.1, 16.72], [2.43, 3.29, 16.69], [-8.77, 6.48, 16.67], [-7.97, 3.68, 16.69], [-1.17, 6.89, 16.72], [-0.38, 4.09, 16.72], [-3.97, 7.68, 16.69], [-3.17, 4.89, 16.71], [-5.97, 5.69, 16.69], [-1.18, 0.89, 18.13], [5.63, 4.09, 18.13], [-3.98, 1.7, 18.15], [2.84, 4.9, 18.13], [3.63, 2.1, 18.1], [-0.77, 8.5, 18.15], [0.02, 5.7, 18.15], [0.82, 2.89, 18.11], [1.62, 0.09, 18.1], [-3.57, 9.29, 18.11], [-2.76, 6.48, 18.15], [-1.98, 3.7, 18.15], [-5.59, 7.3, 18.11], [-4.78, 4.5, 18.15], [-7.58, 5.29, 18.11], [-2.22, 7.92, 11.19], [-7.21, 6.93, 11.24], [-9.18, 4.88, 11.19], [-6.32, 4.08, 11.32], [2.37, 3.34, 9.29], [-2.09, 4.84, 7.93], [-1.9, 4.91, 10.95], [0.49, 7.17, 11.3], [-7.06, 8.76, 9.15], [-4.43, 6.05, 11.34], [1.19, 4.51, 11.3], [-0.13, 4.0, 9.26], [-2.48, 2.45, 9.2], [2.0, 1.71, 11.28], [-3.28, 9.1, 9.35], [-3.15, 3.9, 10.07]]}, "run_times": ["search for forms and paths on the learned potential PET-MAD (211 atoms): 12,869 s on 16 vCPUs (AMD EPYC).", "r²SCAN relaxations of forms, paths and saddles in the DFT code, 12 runs (211 atoms): 12 to 327 s each on one H100.", "force constants on the learned potential PET-MAD, from which DFT's optimiser starts, 8 runs (211 atoms): 92 to 351 s each on 8 vCPUs (AMD EPYC, Intel Xeon).", "search for forms and paths on the learned potential PET-MAD, 11 runs (97 to 211 atoms): 2 to 840 s each on 8 vCPUs (AMD EPYC, Intel Xeon).", "r²SCAN single point, with a search for lower electronic states, in the DFT code, 13 runs (210 to 211 atoms): 60 to 74 s each on one H100.", "PBEsol stresses of the perfect crystal, for its lattice, in the DFT code (6 atoms): 51 s on 16 vCPUs (AMD EPYC).", "PBEsol single point, with a search for lower electronic states, in the DFT code, 4 runs (211 atoms): 32 to 36 s each on one H100.", "RPBE stresses of the perfect crystal, for its lattice, in the DFT code (6 atoms): 49 s on 16 vCPUs (AMD EPYC).", "RPBE single point, with a search for lower electronic states, in the DFT code, 5 runs (210 to 211 atoms): 33 to 46 s each on one H100.", "r²SCAN single point, with a search for lower electronic states, in the DFT code, in which at least one calculation stopped for want of memory: 135 s on 16 vCPUs (AMD EPYC).", "PBEsol single point, with a search for lower electronic states, in the DFT code (210 atoms): 583 s on 16 vCPUs (AMD EPYC).", "RPBE single point, with a search for lower electronic states, in the DFT code, in which at least one calculation stopped for want of memory: 234 s on 16 vCPUs (Intel Xeon 6975P-C).", "r²SCAN relaxations of forms, paths and saddles in the DFT code, 2 runs (97 atoms): 305 to 797 s each on 8 vCPUs (AMD EPYC).", "r²SCAN single point, with a search for lower electronic states, in the DFT code, 3 runs (96 to 97 atoms): 567 to 1,043 s each on 8 vCPUs (AMD EPYC, Intel Xeon).", "PBEsol single point, with a search for lower electronic states, in the DFT code, 3 runs (96 to 97 atoms): 271 to 347 s each on 8 vCPUs (AMD EPYC, Intel Xeon).", "RPBE single point, with a search for lower electronic states, in the DFT code, 3 runs (96 to 97 atoms): 272 to 378 s each on 8 vCPUs (AMD EPYC, Intel Xeon)."]}